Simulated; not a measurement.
{"step": "Ti(NH2)Br* → TiBr* + NH2*", "face": "TiN(100)", "method": "r²SCAN+rVV10 single points in two plane-wave PAW programs, our DFT code and VASP 6.6.1 (at 600 eV, mostly on its GW or hard potentials, with real-space projectors and from a rough start in RPBE), on a saddle and the minima on its two sides, as rev-vdW-DF2 made them from a learned potential's path. They share the slab of 96 atoms, the k-mesh and the smearing. Both values are without spin, so that they can be compared. rev-vdW-DF2 found no moment at the saddle, though r²SCAN may have a lower, magnetic state. The minima needn't be the lowest states of the reactants and products, and a star marks what is adsorbed. This tests the programs, and says nothing of the functional's own error.", "bonded": {"before": "Ti to 1 N and 4 Ti; Br to 1 Ti; N to 1 Ti", "top": "Ti to 2 N and 2 Ti; N to 1 Ti", "after": "Ti to 2 N and 2 Ti; N to 1 Ti"}, "top_above_the_minimum_before_it_eV": {"our DFT code": 2.036, "VASP": 2.034, "difference": "0.002 eV, 0.1% of their mean size"}, "top_above_the_minimum_after_it_eV": {"our DFT code": 0.009, "VASP": 0.008, "difference": "0.001 eV, of values near zero"}, "run_times": ["r²SCAN+rVV10 single point on a slab in our DFT code, with a search for lower electronic states, 3 runs (101 atoms): 146 to 429 s each on 16 vCPUs (AMD EPYC, Intel Xeon)."]}